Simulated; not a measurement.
{"formula": "MnPd3Pt2", "space_group": "Cmmm", "property": "orbital make-up of the electronic states", "method": {"name": "r²SCAN, with Löwdin's projections of the states", "program": "our DFT code", "known_error": "In our tests on 61 crystals, our DFT code and VASP agreed within 0.05 eV on a centre and 1 point on a share nine times in ten, but another choice of orbitals often changes a share by 10 to 60% of itself, and typically moves a centre by 0.1 eV, or by 0.3 for an early metal's d and 0.7 for a metal's p."}, "notes": ["Our DFT code projects the states on free atoms' orbitals, made orthogonal by Löwdin's method, and our own script averages over energy, so counts and shares are approximate.", "A shell's centre is the mean energy of the middle 80% of its filled states, over all its element's atoms, and its marks are the means around their 10% and 90% points. Its count includes its share of the bonds, so a formally empty shell has one too.", "Energies are from the Fermi level, and states are counted down to −12 eV. A shell may have gaps between its marks, so its centre is a mean and needn't be a level. Weight in a distant band can pull a mark far out, and the centre too.", "Densities of states are of both spins, and are converged to about 5%, except beside narrow peaks and in dips. Those at the Fermi level are averaged over about 0.1 eV, so beside a steep edge they take in its tail.", "The rest of the states lies in shells that aren't named, such as most elements' outer s, or in no orbital, as between the atoms. Most metals' empty p shells aren't projected on, so their neighbours' counts and shares take in part of that weight.", "These states are calculated without spin–orbit coupling, which would split Pt 5d.", "The remaining notes are on the crystal's structure and ground state.", "r²SCAN can give a metal moments that are too large, or that the real one lacks, and can choose the wrong order."], "values": {"filled_shells": {"Mn 3d": {"electrons_per_atom": 5.4, "centre_eV": -2.85, "lower_mark_eV": -4.8, "upper_mark_eV": -1.0}, "Pd 4d": {"electrons_per_atom": 9.3, "centre_eV": -2.86, "lower_mark_eV": -5.1, "upper_mark_eV": -0.7}, "Pt 5d": {"electrons_per_atom": 9.0, "centre_eV": -3.02, "lower_mark_eV": -5.3, "upper_mark_eV": -0.7}}, "states_at_the_fermi_level_per_eV_per_atom": 0.9, "mean_states_per_eV_per_atom_in_ranges_from_the_fermi_level": {"−1.5 to 0 eV": 1.39, "−0.3 to 0 eV": 1.02, "0 to 0.3 eV": 0.67, "0 to 1.5 eV": 0.41}, "shares_at_the_fermi_level_percent": {"Pd 4d": 49, "Pt 5d": 37, "Mn 3d": 4, "the rest": 10}, "states_at_the_fermi_level_per_eV_per_atom_of_its_element": {"Mn 3d": 0.19, "Pd 4d": 0.88, "Pt 5d": 1.0}}, "structure": {"cell": {"a": 3.877, "b": 11.767, "c": 3.924}, "sites": [["Mn", "2a", 0, 0, 0], ["Pd", "2c", 0.5, 0, 0.5], ["Pd", "4i", 0, 0.3365, 0], ["Pt", "4j", 0, 0.1659, 0.5]], "relaxed_in": "r²SCAN", "starting_structure": "a guess, made by putting other elements into another crystal's structure, and relaxing or resizing it with learned potentials"}, "ground_state": {"method": "r²SCAN", "program": "our DFT code", "energy_above_hull_meV_per_atom": 8, "magnetic_order": "antiferromagnetic"}, "notes_on_the_results": {"notes": ["Within 1.5 eV of the Fermi level the density of states, per eV and atom and averaged over about 0.1 eV, is highest (1.71) at −1.00 eV. Within 1.5 eV of the Fermi level it is lowest (0.23) at +1.15 eV."]}, "run_times": {"this_property": ["Our DFT code, r²SCAN single point with density of states (12 atoms, 243 k-points, 1,734-point k-mesh for the density of states, spin-polarised): 57 s on 16 vCPUs (AMD EPYC)."]}}